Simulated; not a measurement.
{"formula": "Ba2YS3", "space_group": "C2/m", "property": "orbital make-up of the electronic states", "method": {"name": "r²SCAN+rVV10, with Löwdin's projections of the states", "program": "our DFT code", "known_error": "In our tests on 61 crystals, our DFT code and VASP agreed within 0.05 eV on a centre and 1 point on a share nine times in ten, but another choice of orbitals often changes a share by 10 to 60% of itself, and typically moves a centre by 0.1 eV, or by 0.3 for an early metal's d and 0.7 for a metal's p."}, "notes": ["Our DFT code projects the states on free atoms' orbitals, made orthogonal by Löwdin's method, and our own script averages over energy, so counts and shares are approximate.", "A shell's centre is the mean energy of the middle 80% of its filled states, over all its element's atoms, and its marks are the means around their 10% and 90% points. Its count includes its share of the bonds, so a formally empty shell has one too.", "Energies are from the Fermi level, and states are counted down to −17 eV. A shell may have gaps between its marks, so its centre is a mean and needn't be a level. Weight in a distant band can pull a mark far out, and the centre too.", "Densities of states are of both spins, and are converged to about 5%, except beside narrow peaks and in dips. Those at the Fermi level are averaged over about 0.1 eV, so beside a steep edge they take in its tail.", "The rest of the states lies in shells that aren't named, such as most elements' outer s, or in no orbital, as between the atoms. Most metals' empty p shells aren't projected on, so their neighbours' counts and shares take in part of that weight.", "The empty d shell of Ba is projected on for the shares, and not for the counts.", "The d shells of Ba and Y are wide enough to take in part of the neighbours' states, so their weight in the filled states and at the Fermi level can be too high.", "These states are calculated without spin–orbit coupling, which would split Ba 5p."], "values": {"filled_shells": {"Ba 5p": {"electrons_per_atom": 6.0, "centre_eV": -14.27, "lower_mark_eV": -15.3, "upper_mark_eV": -12.9}, "Y 4d": {"electrons_per_atom": 1.9, "centre_eV": null, "lower_mark_eV": null, "upper_mark_eV": -0.3}, "S 3p": {"electrons_per_atom": 5.2, "centre_eV": -4.29, "lower_mark_eV": -5.3, "upper_mark_eV": -3.5}}, "states_at_the_fermi_level_per_eV_per_atom": 0.3, "mean_states_per_eV_per_atom_in_ranges_from_the_fermi_level": {"−1.5 to 0 eV": 0.11, "−0.3 to 0 eV": 0.26, "0 to 0.3 eV": 0.36, "0 to 1.5 eV": 0.53}, "shares_at_the_fermi_level_percent": {"Ba 5d": 56, "Y 4d": 32, "S 3p": 7, "the rest": 6}, "states_at_the_fermi_level_per_eV_per_atom_of_its_element": {"Ba 5d": 0.5, "Y 4d": 0.56, "S 3p": 0.039}}, "structure": {"cell": {"a": 7.355, "b": 12.73, "c": 7.515, "beta": 109.11}, "sites": [["Ba", "2a", 0, 0, 0], ["Ba", "2d", 0, 0.5, 0.5], ["Ba", "4g", 0, 0.34, 0], ["Y", "4h", 0, 0.1677, 0.5], ["S", "4i", 0.2125, 0, 0.7151], ["S", "8j", 0.2461, 0.1798, 0.2784]], "relaxed_in": "r²SCAN+rVV10", "starting_structure": "a guess, made by putting other elements into a known structure and scaling its cell"}, "ground_state": {"method": "r²SCAN+rVV10", "program": "our DFT code", "energy_above_hull_meV_per_atom": 37, "magnetic_order": "none"}, "notes_on_the_results": {"notes": ["Part of Y 4d lies far down, among the s bands, which pull its lower mark down to −12.9 eV, and can pull its centre too, which comes out at −4.66 eV, so neither is given as a value.", "Within 1.5 eV of the Fermi level the density of states, per eV and atom and averaged over about 0.1 eV, is highest (0.70) at +1.15 eV. Unaveraged, it is under 0.002, as in a gap or a very light band, from about −3.19 to −0.94 eV."]}, "run_times": {"this_property": ["Our DFT code, r²SCAN+rVV10 single point with density of states, 2 runs (12 atoms, 180 k-points, 1,210-point k-mesh for the density of states): 58 to 67 s each on 16 vCPUs (AMD EPYC).", "Of these, the runs added for the analysis of the shells (methods run: r²SCAN+rVV10) used 15 vCPU-minutes.", "Of these, the runs added for the analysis of the Fermi level (methods run: r²SCAN+rVV10) used 18 vCPU-minutes.", "A calculation may also rest on runs that weren't added for it."]}}